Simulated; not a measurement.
{"material": "Cmcm CrB(010) on P-4m2 CdZnTe₂(100) [zincblende (110)]", "family": "metals on semiconductors and insulators", "design": {"substrate": "CdZnTe2", "film": "CrB", "fit": 1}, "method": "One abrupt interface between two stoichiometric slabs in vacuum, at 0 K, with the film strained to the substrate. Indices are on the axes of each space group's standard setting. Each crystal was relaxed beforehand in r²SCAN+rVV10 in VASP. The learned potential PET-MAD ranked its faces and endings, and with D3 chose the arrangement, and but for magnetic metals and some other magnets set the film's thinning and inner displacements and each slab's far face, which DFT holds as they are. r²SCAN+rVV10 in our DFT code (PAW, 480 eV, dipole correction) relaxed up to 6 Å on each side of the interface, and the same atoms of each slab alone, for up to three pairs of endings. The values are those of the pair with the highest work of separation less the cost of its two cuts, which is the potential's less what the bare slabs gain in DFT. Band edges are those of the unstrained bulk crystals in HSE06, plus any spin–orbit shift from r²SCAN in VASP, lined up by the atoms' potentials in each slab's middle, and followed to the interface along any field there.", "check_against_measurements": {"summary": "The barriers were compared with published measurements on 249 pairs, whatever face was measured and with a pair's two barriers related by its measured gap, and were 0.45 eV off for electrons and 0.53 for holes (root mean square), with the largest misses on wide gaps. Their differences between two substrates under one metal beat predicting none, though for electrons only narrowly without the gaps of over 5 eV, but those between two metals on one substrate didn't: they were 0.44 eV off against 0.38, though 70% of those measured at 0.2 eV or more had the right sign. The works were compared with those of 62 pairs, mostly from liquid drops on ceramics or glass and then raised by 28% (the median by which the solid metals' calculated surface energies exceed their liquids' measured surface tensions), and were 0.76 J/m² too high on average, most of all on nitrides, SiC and diamond, and their differences were worse than predicting none (1.04 against 0.54 J/m²). The dipole is unchecked. Where two metals' barriers were calculated to differ by 0.65 eV or more, the measured difference was typically a third of that, so a ranking of metals is the calculation's, and may not hold in real contacts. The 25 electron barriers that were calculated at 0.6 eV or less, with 1.5 eV or more for holes, were 0.5 eV too low on average. About a fifth of the library was added after this comparison: most of its magnets, ordered alloys and semimetals, every crystal of over 24 atoms, and those with Pr, Nd or a noble gas. Eleven electron barriers with those metals, seven of them Cr's, were then 0.77 eV off, or 0.43 without Cr on BN, which was 2.2 eV too low. Three more were stopped unfinished.", "properties": {"electron barrier": {"bar": "missed, with an error in a change of substrate of 0.63 eV, against a bar of 0.40 and 1.31 for predicting no change", "least_change_taken_as_resolved": "0.65 eV"}, "hole barrier": {"bar": "missed, with an error in a change of substrate of 0.80 eV, against a bar of 0.40 and 1.71 for predicting no change", "least_change_taken_as_resolved": "0.8 eV"}}, "failed": {"a barrier's change between two metals on one substrate": "an error of 0.44 eV, against a bar of 0.40 and 0.38 for predicting no change", "work of separation": "an error in a change of 1.04 J/m², against a bar of 0.45 and 0.54 for predicting no change"}}, "known_limit": "Against measurements of liquid metals on crystals with a gap, this method's works of separation did worse than predicting no change. They are those of ideal, clean faces, and can be many times the measured ones, above all on diamond, SiC and nitrides.", "warnings": ["Under this face, CdZnTe₂'s ordered cell has planes with unlike shares of Cd and Zn, where a random alloy's are alike. So its bare levels and the values belong to this ordering and ending, and needn't be the alloy's.", "CdZnTe₂ is a small ordered cell, which stands for a crystal whose mixed atoms are usually disordered. Its gap and band edges may differ from a random one's by a few tenths of an eV.", "Nothing tests how far the two crystals would react in time, or whether this interface could be grown. Other faces, endings or oxygen contents can give very different values."], "caution": "Some of these results are doubtful; see the notes after them.", "substrate": {"formula": "CdZnTe2", "space_group": "P-4m2", "lattice_lengths_A": [4.431, 4.431, 6.381], "face": "(100)", "cells_in_the_ending": 1, "outer_planes_before_relaxing": "ZnTe, CdTe at 2.2 Å", "on_the_relaxed_bare_face": "each element's outermost atom lies at a depth of 0.0 Å for Te, 0.8 Å for Zn and 2.3 Å for Cd", "hse06_gap_eV": 1.53, "r2scan_rvv10_gap_without_spin_orbit_coupling_eV": 1.36, "spin_orbit_coupling_included": true, "bare_ionisation_energy_eV": 5.42, "bare_electron_affinity_eV": 3.89}, "film": {"formula": "CrB", "space_group": "Cmcm", "lattice_lengths_A": [2.905, 7.79, 2.899], "face": "(010)", "cells_in_the_ending": 1, "outer_planes_before_relaxing": "Cr, B at 0.6 Å, B at 1.6 Å, Cr at 2.3 Å", "on_the_relaxed_bare_face": "each element's outermost atom lies at a depth of 0.0 Å for Cr and 0.4 Å for B", "note": "The lattice lengths are the unstrained crystal's, and the bare levels the strained film's.", "bare_work_function_eV": 4.23}, "fit": "10 cells of CrB(010) on 3 of CdZnTe₂(100), with [102] along [001], in 84.8 Å² and 180 atoms; the film is strained by +2.4% and −1.6% in the plane and −0.1% along its normal", "values": {"electron_barrier_eV": 0.49, "hole_barrier_eV": 1.04, "work_of_separation_J_per_m2": 1.78, "shortest_distance_across_A": 2.24, "interface_dipole_eV": -0.14}, "standard_errors": {"work_of_separation_J_per_m2": 0.02, "electron_barrier_eV": 0.09, "hole_barrier_eV": 0.09, "interface_dipole_eV": 0.14, "shortest_distance_across_A": 0.15}, "definitions": {"electron_barrier_eV": "The substrate's conduction edge less the Fermi level.", "hole_barrier_eV": "The Fermi level less the substrate's valence edge.", "work_of_separation_J_per_m2": "The energy to part the interface into two relaxed slabs, with the film still strained.", "shortest_distance_across_A": "The shortest distance between an atom of the substrate and one of the film.", "interface_dipole_eV": "How far joining raises the film's levels against the substrate's, from where a common vacuum level puts them.", "standard_errors": "Rough allowances for tied endings, a field in a slab, charge in r²SCAN's bands or a semimetal's gap on the k-mesh. They aren't statistical, and leave out the method's own error."}, "search": ["the learned potential PET-MAD, with D3's dispersion, relaxed 32 placings of 4 pairs of endings, and has a work of separation of 1.99 J/m² for this one", "CdZnTe₂ ends, before relaxing and in one cell of its face, in ZnTe, CdTe at 2.2 Å", "CrB ends, before relaxing and in one cell of its face, in Cr, B at 0.6 Å, B at 1.6 Å, Cr at 2.3 Å", "CdZnTe₂'s indices are on its ordered cell's axes, and its (100) is the (110) face of its parent zincblende"], "other_endings": ["in the same DFT with CdZnTe₂ ending in CdTe, ZnTe at 2.2 Å, which ranks 0.04 J/m² behind: electron barrier 0.32 eV, hole barrier 1.21 eV, dipole +0.13 eV and work of separation 1.74 J/m², with a bare ionisation energy of 5.32 eV for CdZnTe₂ and B–Cd nearest across (its joined cell's furthest atom, of Te, moved 1.53 Å; less sure, for a rearranged joined cell and the start of a reaction or of mixing)", "in the same DFT with CrB ending in B, Cr at 0.6 Å, Cr at 2.3 Å, B at 2.9 Å, which ranks 0.78 J/m² behind: electron barrier 0.35 eV, hole barrier 1.18 eV, dipole +0.76 eV and work of separation 0.88 J/m², with a bare work function of 5.01 eV for CrB and B–Zn nearest across (its joined cell's furthest atom, of Zn, moved 0.85 Å)", "another pair of endings ties with the first, in this ranking or in the potential's alone, so its values could have come first"], "bonding": "shortest distance across 2.24 Å (B–Zn, the film's atom first); contacts within 1.17 times their covalent radii and 0.7 Å of both atoms' shortest: B–Zn 3.5 per nm² at 2.24–2.31 Å, Cr–Zn 14.1 per nm² at 2.48–2.87 Å, B–Te 2.4 per nm² at 2.51–2.58 Å, Cr–Te 13.0 per nm² at 2.56–3.00 Å", "structure": {"cell_A": [[0.0, 6.381, 0.0], [-13.292, 0.0, 0.0], [0.0, 0.0, 46.08]], "symbols": "Cd Te Zn Te Cd Te Zn Te Cd Te Zn Te Cd Te Zn Te Cd Te Zn Te Cd Te Zn Te Cd Te Zn Te Cd Te Zn Te Cd Te Zn Te Cd Te Zn Te Cd Te Zn Te Cd Te Zn Te Cd Te Zn Te Cd Te Zn Te Cd Te Zn Te Cr B B Cr Cr B B Cr Cr B B Cr Cr B B Cr Cr B B Cr Cr B B Cr Cr B B Cr Cr B B Cr Cr B B Cr Cr B B Cr Cr B B Cr Cr B B Cr Cr B B Cr Cr B B Cr Cr B B Cr Cr B B Cr Cr B B Cr Cr B B Cr Cr B B Cr Cr B B Cr Cr B B Cr Cr B B Cr Cr B B Cr Cr B B Cr Cr B B Cr Cr B B Cr Cr B B Cr Cr B B Cr Cr B B Cr Cr B B Cr", "substrate_atoms": 60, "positions_from_the_learned_potential_A": [[-8.86, 5.92, 7.85], [-6.65, 4.46, 7.13], [-6.65, 3.23, 9.43], [-8.86, 1.75, 9.49], [-8.86, 0.0, 11.7], [-6.65, 4.65, 11.7], [-6.65, 3.19, 13.91], [-8.86, 1.73, 13.91], [-8.86, 0.0, 16.13], [-6.65, 4.65, 16.13], [-6.65, 3.19, 18.34], [-8.86, 1.73, 18.34], [-8.86, 0.0, 20.56], [-6.65, 4.65, 20.56], [-6.6, 3.18, 22.73], [-8.89, 1.87, 22.65], [-8.91, 6.27, 24.47], [-6.62, 4.76, 24.84], [-7.31, 4.48, 27.4], [-8.81, 0.82, 27.27], [-4.43, 5.92, 7.85], [-2.22, 4.46, 7.13], [-2.22, 3.23, 9.43], [-4.43, 1.75, 9.49], [-4.43, 0.0, 11.7], [-2.22, 4.65, 11.7], [-2.22, 3.19, 13.91], [-4.43, 1.73, 13.91], [-4.43, 0.0, 16.13], [-2.22, 4.65, 16.13], [-2.22, 3.19, 18.34], [-4.43, 1.73, 18.34], [-4.43, 0.0, 20.56], [-2.22, 4.65, 20.56], [-2.17, 3.2, 22.78], [-4.39, 1.76, 22.75], [-4.33, 0.03, 24.91], [-2.26, 4.53, 25.13], [-3.05, 3.37, 27.44], [-5.38, 1.8, 27.03], [-0.0, 5.92, 7.85], [-11.08, 4.46, 7.13], [-11.08, 3.23, 9.43], [-0.0, 1.75, 9.49], [0.0, 0.0, 11.7], [-11.08, 4.65, 11.7], [-11.08, 3.19, 13.91], [0.0, 1.73, 13.91], [0.0, 0.0, 16.13], [-11.08, 4.65, 16.13], [-11.08, 3.19, 18.34], [0.0, 1.73, 18.34], [0.0, 0.0, 20.56], [-11.08, 4.65, 20.56], [-11.2, 3.16, 22.73], [-0.04, 1.59, 22.92], [-13.23, 6.21, 25.21], [-10.98, 4.5, 25.0], [-9.96, 3.56, 27.38], [-12.74, 1.95, 27.24], [-0.66, 1.41, 38.95], [-1.32, 5.87, 38.53], [-1.98, 0.77, 37.44], [-2.65, 5.23, 36.81], [-1.98, 0.77, 35.2], [-2.65, 5.23, 34.58], [-3.31, 0.13, 33.56], [-1.32, 5.87, 32.95], [-0.66, 1.4, 31.36], [-1.32, 5.87, 30.7], [-1.99, 0.76, 29.65], [-2.65, 5.24, 29.17], [-7.3, 1.41, 38.95], [-7.97, 5.87, 38.53], [-8.63, 0.77, 37.44], [-9.29, 5.23, 36.81], [-8.63, 0.77, 35.2], [-9.29, 5.23, 34.58], [-9.96, 0.13, 33.56], [-7.96, 5.87, 32.95], [-7.29, 1.41, 31.34], [-7.95, 5.87, 30.68], [-8.65, 0.78, 29.8], [-9.29, 5.27, 29.1], [-4.64, 2.68, 38.95], [-5.31, 0.77, 38.53], [-5.97, 2.04, 37.44], [-6.63, 0.13, 36.81], [-5.97, 2.04, 35.2], [-6.64, 0.13, 34.58], [-7.3, 1.4, 33.56], [-5.3, 0.76, 32.95], [-4.63, 2.68, 31.33], [-5.31, 0.74, 30.67], [-5.98, 2.05, 29.76], [-6.67, 0.23, 29.01], [-1.98, 3.96, 38.95], [-2.65, 2.04, 38.53], [-3.31, 3.32, 37.44], [-3.97, 1.4, 36.81], [-3.31, 3.32, 35.2], [-3.98, 1.41, 34.58], [-4.64, 2.68, 33.56], [-2.65, 2.04, 32.95], [-1.98, 3.95, 31.33], [-2.63, 2.04, 30.7], [-3.28, 3.31, 29.69], [-3.96, 1.4, 29.15], [-11.29, 2.68, 38.95], [-11.95, 0.77, 38.53], [-12.62, 2.04, 37.44], [-13.28, 0.13, 36.81], [-12.62, 2.04, 35.2], [-13.28, 0.13, 34.58], [-0.65, 1.4, 33.56], [-11.95, 0.77, 32.96], [-11.27, 2.69, 31.35], [-11.94, 0.75, 30.72], [-12.61, 2.04, 29.84], [-13.28, 0.16, 29.16], [-8.63, 3.96, 38.95], [-9.29, 2.04, 38.53], [-9.96, 3.32, 37.44], [-10.62, 1.4, 36.81], [-9.96, 3.32, 35.2], [-10.62, 1.41, 34.58], [-11.29, 2.68, 33.56], [-9.29, 2.05, 32.96], [-8.62, 3.97, 31.31], [-9.31, 2.06, 30.7], [-9.97, 3.33, 29.69], [-10.67, 1.41, 29.1], [-5.97, 5.24, 38.95], [-6.64, 3.32, 38.53], [-7.3, 4.59, 37.44], [-7.96, 2.68, 36.81], [-7.3, 4.6, 35.2], [-7.96, 2.68, 34.58], [-8.63, 3.96, 33.56], [-6.63, 3.32, 32.95], [-5.97, 5.24, 31.29], [-6.63, 3.34, 30.67], [-7.27, 4.62, 29.64], [-7.99, 2.67, 29.1], [-3.31, 0.13, 38.95], [-3.98, 4.6, 38.53], [-4.64, 5.87, 37.44], [-5.3, 3.96, 36.81], [-4.64, 5.87, 35.2], [-5.31, 3.96, 34.58], [-5.97, 5.23, 33.56], [-3.98, 4.6, 32.94], [-3.32, 0.12, 31.33], [-4.0, 4.59, 30.66], [-4.67, 5.85, 29.6], [-5.28, 3.89, 29.05], [-12.62, 5.24, 38.95], [-13.28, 3.32, 38.53], [-0.65, 4.59, 37.44], [-1.32, 2.68, 36.81], [-0.65, 4.6, 35.2], [-1.32, 2.68, 34.58], [-1.98, 3.96, 33.56], [-13.28, 3.32, 32.96], [-12.61, 5.23, 31.34], [-13.29, 3.34, 30.73], [-0.65, 4.61, 29.64], [-1.25, 2.66, 29.14], [-9.96, 0.13, 38.95], [-10.62, 4.6, 38.53], [-11.29, 5.87, 37.44], [-11.95, 3.96, 36.81], [-11.29, 5.87, 35.2], [-11.95, 3.96, 34.58], [-12.62, 5.23, 33.56], [-10.62, 4.6, 32.95], [-9.97, 0.13, 31.34], [-10.63, 4.61, 30.68], [-11.31, 5.85, 29.64], [-11.98, 3.92, 29.15]], "relaxed_positions_A": [[-8.86, 5.92, 7.85], [-6.65, 4.46, 7.13], [-6.65, 3.23, 9.43], [-8.86, 1.75, 9.49], [-8.86, 0.0, 11.7], [-6.65, 4.65, 11.7], [-6.65, 3.19, 13.91], [-8.86, 1.73, 13.91], [-8.86, 0.0, 16.13], [-6.65, 4.65, 16.13], [-6.65, 3.19, 18.34], [-8.86, 1.73, 18.34], [-8.86, 0.0, 20.56], [-6.65, 4.65, 20.56], [-6.6, 3.16, 22.75], [-8.9, 1.85, 22.65], [-8.93, 6.23, 24.48], [-6.63, 4.74, 24.85], [-7.28, 4.45, 27.41], [-8.76, 0.83, 27.27], [-4.43, 5.92, 7.85], [-2.22, 4.46, 7.13], [-2.22, 3.23, 9.43], [-4.43, 1.75, 9.49], [-4.43, 0.0, 11.7], [-2.22, 4.65, 11.7], [-2.22, 3.19, 13.91], [-4.43, 1.73, 13.91], [-4.43, 0.0, 16.13], [-2.22, 4.65, 16.13], [-2.22, 3.19, 18.34], [-4.43, 1.73, 18.34], [-4.43, 0.0, 20.56], [-2.22, 4.65, 20.56], [-2.15, 3.19, 22.79], [-4.38, 1.75, 22.74], [-4.32, -0.02, 24.9], [-2.25, 4.52, 25.13], [-3.05, 3.34, 27.43], [-5.25, 1.75, 26.97], [-0.0, 5.92, 7.85], [-11.08, 4.46, 7.13], [-11.08, 3.23, 9.43], [-0.0, 1.75, 9.49], [0.0, 0.0, 11.7], [-11.08, 4.65, 11.7], [-11.08, 3.19, 13.91], [0.0, 1.73, 13.91], [0.0, 0.0, 16.13], [-11.08, 4.65, 16.13], [-11.08, 3.19, 18.34], [0.0, 1.73, 18.34], [0.0, 0.0, 20.56], [-11.08, 4.65, 20.56], [-11.23, 3.14, 22.74], [-0.04, 1.55, 22.93], [-13.25, 6.16, 25.35], [-11.0, 4.47, 25.01], [-9.91, 3.62, 27.38], [-12.77, 1.92, 27.22], [-0.66, 1.42, 38.96], [-1.32, 5.89, 38.54], [-1.99, 0.78, 37.45], [-2.65, 5.25, 36.81], [-1.98, 0.78, 35.2], [-2.65, 5.25, 34.59], [-3.31, 0.14, 33.57], [-1.33, 5.89, 32.95], [-0.67, 1.41, 31.35], [-1.32, 5.88, 30.68], [-1.99, 0.78, 29.64], [-2.65, 5.25, 29.14], [-7.3, 1.42, 38.96], [-7.97, 5.89, 38.54], [-8.63, 0.78, 37.45], [-9.29, 5.25, 36.81], [-8.63, 0.78, 35.2], [-9.3, 5.25, 34.59], [-9.96, 0.14, 33.57], [-7.97, 5.89, 32.94], [-7.29, 1.42, 31.34], [-7.95, 5.88, 30.68], [-8.65, 0.8, 29.78], [-9.29, 5.28, 29.11], [-4.65, 2.7, 38.96], [-5.31, 0.78, 38.54], [-5.97, 2.06, 37.45], [-6.64, 0.14, 36.81], [-5.97, 2.06, 35.2], [-6.64, 0.14, 34.59], [-7.3, 1.42, 33.57], [-5.31, 0.78, 32.94], [-4.64, 2.69, 31.32], [-5.31, 0.76, 30.66], [-5.99, 2.06, 29.72], [-6.65, 0.22, 29.02], [-1.99, 3.97, 38.96], [-2.65, 2.06, 38.54], [-3.32, 3.33, 37.45], [-3.98, 1.42, 36.81], [-3.31, 3.34, 35.2], [-3.98, 1.42, 34.59], [-4.64, 2.7, 33.57], [-2.65, 2.06, 32.95], [-1.98, 3.98, 31.33], [-2.63, 2.05, 30.69], [-3.28, 3.32, 29.67], [-3.96, 1.4, 29.16], [-11.29, 2.7, 38.96], [-11.96, 0.78, 38.54], [-12.62, 2.06, 37.45], [-13.28, 0.14, 36.81], [-12.62, 2.06, 35.2], [-13.28, 0.14, 34.59], [-0.66, 1.42, 33.57], [-11.95, 0.78, 32.95], [-11.27, 2.71, 31.34], [-11.94, 0.76, 30.7], [-12.6, 2.06, 29.8], [-13.28, 0.18, 29.16], [-8.63, 3.97, 38.96], [-9.3, 2.06, 38.54], [-9.96, 3.33, 37.45], [-10.62, 1.42, 36.81], [-9.96, 3.34, 35.2], [-10.62, 1.42, 34.59], [-11.29, 2.7, 33.57], [-9.29, 2.06, 32.95], [-8.63, 3.98, 31.33], [-9.31, 2.08, 30.7], [-9.97, 3.36, 29.68], [-10.67, 1.44, 29.09], [-5.97, 5.25, 38.96], [-6.64, 3.33, 38.54], [-7.3, 4.61, 37.45], [-7.96, 2.7, 36.81], [-7.3, 4.61, 35.2], [-7.97, 2.7, 34.59], [-8.63, 3.97, 33.57], [-6.64, 3.33, 32.94], [-5.98, 5.25, 31.3], [-6.64, 3.35, 30.66], [-7.28, 4.63, 29.64], [-8.01, 2.69, 29.12], [-3.32, 0.15, 38.96], [-3.98, 4.61, 38.54], [-4.64, 5.89, 37.45], [-5.31, 3.97, 36.81], [-4.64, 5.89, 35.2], [-5.31, 3.97, 34.59], [-5.97, 5.25, 33.57], [-3.98, 4.61, 32.94], [-3.31, 0.13, 31.33], [-3.99, 4.6, 30.65], [-4.66, 5.85, 29.6], [-5.28, 3.9, 29.06], [-12.62, 5.25, 38.96], [-13.28, 3.33, 38.54], [-0.66, 4.61, 37.45], [-1.32, 2.7, 36.81], [-0.65, 4.61, 35.2], [-1.32, 2.7, 34.59], [-1.98, 3.97, 33.57], [-13.28, 3.33, 32.95], [-12.62, 5.25, 31.34], [-13.29, 3.36, 30.71], [-0.64, 4.62, 29.62], [-1.25, 2.67, 29.14], [-9.96, 0.15, 38.96], [-10.63, 4.61, 38.54], [-11.29, 5.89, 37.45], [-11.95, 3.97, 36.81], [-11.29, 5.89, 35.2], [-11.95, 3.97, 34.59], [-12.62, 5.25, 33.57], [-10.62, 4.61, 32.95], [-9.97, 0.15, 31.34], [-10.63, 4.63, 30.67], [-11.31, 5.88, 29.62], [-11.97, 3.95, 29.15]], "largest_force_eV_per_A": 0.043}, "notes_on_the_results": {"warnings": ["The joined cell has rearranged, moving an atom of Zn in CdZnTe₂ by 1.4 Å, and another search could end elsewhere."]}, "run_times": ["structure search with the learned potential PET-MAD and D3 (180 atoms): 277 s on 16 vCPUs (AMD EPYC).", "r²SCAN+rVV10 potentials and edges of a bulk crystal in our DFT code (4 atoms): 5 s on 16 vCPUs (AMD EPYC).", "HSE06 band edges of a bulk crystal in our DFT code (4 atoms): 8 s on 16 vCPUs (AMD EPYC).", "r²SCAN+rVV10 relaxation of a slab in our DFT code, 7 runs (60 to 180 atoms): 68 to 1,661 s each on 16 vCPUs (Intel Xeon).", "r²SCAN+rVV10 single point of a slab in our DFT code, 3 runs (180 atoms): 400 to 1,153 s each on 60 vCPUs (Intel Xeon).", "r²SCAN+rVV10 single point of a slab in our DFT code, 4 runs (60 to 120 atoms): 105 to 232 s each on 16 vCPUs (Intel Xeon)."]}